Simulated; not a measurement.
{"formula": "La5CO4", "space_group": "I4/m", "property": "plasma frequency and Fermi velocity", "method": {"name": "r²SCAN", "program": "The DFT code and BoltzTraP2 26.3.1", "known_error": "In our tests on 28 metals, its plasma frequencies missed the measured ones by 13% in the median and were mostly too high, most of all in the magnets Fe and FeSn, at 1.7 and 2.6 times the measured."}, "notes": ["BoltzTraP2 interpolated the bands from 414 irreducible k-points. The sums over the Fermi surface are at 300 K, without spin–orbit coupling. The plasma frequency is Drude's, unscreened. All electrons are taken to have one mean free path λ, which isn't calculated. Correlations that make electrons heavier are left out."], "caution": "The crystal's structure or ground state is in some doubt; see the notes after the results.", "values": {"plasma_frequency_eV": 4.99, "rms_fermi_velocity_1e5_m_per_s": 7.04, "resistivity_times_mean_free_path_1e-16_ohm_m2": 14.2, "lowest_plasma_frequency_eV": 4.84, "highest_plasma_frequency_eV": 5.29, "resistivity_times_mean_free_path_along_best_axis_1e-16_ohm_m2": 12.7, "resistivity_times_mean_free_path_along_worst_axis_1e-16_ohm_m2": 15.1}, "structure": {"cell": {"a": 8.257, "c": 5.234}, "sites": [["La", "2a", 0, 0, 0], ["La", "8h", 0.2004, 0.4007, 0], ["C", "2b", 0, 0, 0.5], ["O", "8h", 0.1068, 0.7015, 0]], "relaxed_in": "r²SCAN", "starting_structure": "a guess, made by putting other elements into another crystal's structure, and relaxing or resizing it with learned potentials"}, "ground_state": {"method": "r²SCAN", "program": "dft", "energy_above_hull_meV_per_atom": 3, "magnetic_order": "none"}, "notes_on_the_results": {"notes": ["The plasma frequency is 4.84 eV in the ab plane and 5.29 along c, with a root mean square of 4.99. On their own k-mesh, these sums have 0.34 states per eV and atom at the Fermi level.", "The resistivity times λ is 15.1 × 10⁻¹⁶ Ω m² in the ab plane and 12.7 along c, with a harmonic mean of 14.2.", "The remaining notes are on the crystal's structure and ground state.", "Learned potentials relaxed some other structures of this formula and put them higher, and DFT didn't calculate them, so one may still be lower."]}, "run_times": {"this_property": ["r²SCAN single point with band energies (10 atoms, 256 k-points, bands at 60 k-points): 21 s on 4 vCPUs (AMD EPYC).", "r²SCAN single point with band energies, 4 runs (10 atoms, 256 k-points): from 13 s (bands at 168 k-points) to 19 s (bands at 320 k-points) on 16 vCPUs (AMD EPYC), summing to 64 s.", "BoltzTraP2, band interpolation and Boltzmann transport, 3 runs (10 atoms, 5 bands): from 6 s (60 irreducible k-points) to 8 s (414 irreducible k-points) on 4 vCPUs (AMD EPYC), summing to 20 s.", "Together these used 20 vCPU-minutes."]}}